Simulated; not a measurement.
{"formula": "Hf4Pd3Pt", "space_group": "Pm", "property": "orbital make-up of the electronic states", "method": {"name": "r²SCAN, with Löwdin's projections of the states", "program": "our DFT code", "known_error": "In our tests on 61 crystals, our DFT code and VASP agreed within 0.05 eV on a centre and 1 point on a share nine times in ten, but another choice of orbitals often changes a share by 10 to 60% of itself, and typically moves a centre by 0.1 eV, or by 0.3 for an early metal's d and 0.7 for a metal's p."}, "notes": ["Our DFT code projects the states on free atoms' orbitals, made orthogonal by Löwdin's method, and our own script averages over energy, so counts and shares are approximate.", "A shell's centre is the mean energy of the middle 80% of its filled states, over all its element's atoms, and its marks are the means around their 10% and 90% points. Its count includes its share of the bonds, so a formally empty shell has one too.", "Energies are from the Fermi level, and states are counted down to −12 eV, or −17 for Hf 5d. A shell may have gaps between its marks, so its centre is a mean and needn't be a level. Weight in a distant band can pull a mark far out, and the centre too.", "Densities of states are of both spins, and are converged to about 5%, except beside narrow peaks and in dips. Those at the Fermi level are averaged over about 0.1 eV, so beside a steep edge they take in its tail.", "The rest of the states lies in shells that aren't named, such as most elements' outer s, or in no orbital, as between the atoms. Most metals' empty p shells aren't projected on, so their neighbours' counts and shares take in part of that weight.", "These states are calculated without spin–orbit coupling, which would split Hf 5d and Pt 5d."], "structure": {"cell": {"a": 5.394, "b": 4.401, "c": 6.246, "beta": 90}, "sites": [["Hf", "1a", 0, 0, 0], ["Hf", "1a", 0.1996, 0, 0.4951], ["Hf", "1b", 0.4921, 0.5, 0.8511], ["Hf", "1b", 0.7055, 0.5, 0.3512], ["Pd", "1a", 0.5147, 0, 0.1286], ["Pd", "1a", 0.689, 0, 0.633], ["Pd", "1b", 0.0039, 0.5, 0.7217], ["Pt", "1b", 0.1925, 0.5, 0.2196]], "relaxed_in": "r²SCAN", "starting_structure": "a guess, made by putting other elements into another crystal's structure, and relaxing or resizing it with learned potentials"}, "values": {"filled_shells": {"Hf 5d": {"electrons_per_atom": 2.9, "centre_eV": -2.67, "lower_mark_eV": -5.4, "upper_mark_eV": -0.3}, "Pd 4d": {"electrons_per_atom": 9.1, "centre_eV": -4.14, "lower_mark_eV": -5.4, "upper_mark_eV": -2.9}, "Pt 5d": {"electrons_per_atom": 8.8, "centre_eV": -4.41, "lower_mark_eV": -5.6, "upper_mark_eV": -2.9}}, "states_at_the_fermi_level_per_eV_per_atom": 0.66, "mean_states_per_eV_per_atom_in_ranges_from_the_fermi_level": {"−1.5 to 0 eV": 0.58, "−0.3 to 0 eV": 0.7, "0 to 0.3 eV": 0.7, "0 to 1.5 eV": 0.8}, "shares_at_the_fermi_level_percent": {"Hf 5d": 66, "Pd 4d": 7, "Pt 5d": 2, "the rest": 25}, "states_at_the_fermi_level_per_eV_per_atom_of_its_element": {"Hf 5d": 0.87, "Pd 4d": 0.12, "Pt 5d": 0.11}}, "ground_state": {"method": "r²SCAN", "program": "our DFT code", "energy_above_hull_meV_per_atom": 12, "magnetic_order": "none"}, "notes_on_the_results": {"notes": ["Within 1.5 eV of the Fermi level the density of states, per eV and atom and averaged over about 0.1 eV, is highest (1.16) at +1.35 eV. Within 1.5 eV of the Fermi level it is lowest (0.42) at +0.70 eV."]}, "run_times": {"this_property": ["Our DFT code, r²SCAN single point with density of states (8 atoms, 336 k-points, 1,980-point k-mesh for the density of states): 80 s on 16 vCPUs (AMD EPYC)."]}}